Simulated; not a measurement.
{"material": "a (001) superlattice of perovskite BaTiO₃ and BaSnO₃, with 3 and 1 planes of cations in turn, stress-free", "wanted": "its energy against competing phases", "series": ["a (001) superlattice of perovskite BaTiO₃ and another oxide, with 3 and 1 planes of cations in turn, stress-free: that oxide changes", "a (001) superlattice of perovskite BaTiO₃ and BaSnO₃, stress-free: the number of planes of each changes", "a (hkl) superlattice of perovskite BaTiO₃ and BaSnO₃, with 3 and 1 planes of cations in turn, stress-free: the layers' plane changes"], "method": "Plane-wave PAW DFT in VASP 6.6.1 (a patched build, r10), at 0 K and without spin, in a neutral periodic cell, Ba₈Ti₆Sn₂O₂₄. It has a cutoff of 600 eV, mostly the GW potentials, a correction for Pulay stress, and 8 k-points, moved a quarter of a step off Γ. The learned potential PET-MAD searched for distortions from 34 shaken starts, and PBEsol relaxed its lowest 3 minima and went on from the lowest. Each functional relaxed the atoms and the lattice itself, and went on downhill wherever a vibration at Γ was unstable, alone or with a strain, whose stiffness was taken from the learned potential. So only distortions with this cell's period were tried. Each other phase has its own search and relaxations, in a cell and on a k-mesh of its own. HSE06's energies are for the r²SCAN+rVV10 structures, as PBEsol's on a fine k-mesh plus the hybrid's change from it on a coarse one.", "definitions": "A formula unit is that of the undoped host, BaTiO₃, with its share of any added or missing atoms. Energies have no zero-point or thermal part, and no surfaces. A cell's framework is the bonds of the cations on Ti's sites, up to 1.3 times each one's mean length. The cell counts as its phase while it keeps most of the ideal framework's bonds, gains few others, and keeps roughly its shape, so it may be tilted, distorted, or rebuilt around a dopant. Coordinations are Hoppe's effective ones. Other compounds of these elements, which weren't tried, may lie lower.", "known_errors": ["These energies have no check against measurements for such oxides.", "No superlattice has a check against measurements.", "In four cases, finer k-meshes moved these energies by up to 1.5 meV per formula unit (6% of that difference), and HSE06's by up to 4 meV (1% of that one).", "The learned potential slightly favours polar forms. Of the first 135 cells that were searched again from another seed, two ended lower, by 1 and 4 meV per formula unit. "], "a_formula_unit_could_split_into": {"perovskite BaTiO₃": 0.75, "perovskite BaSnO₃": 0.25}, "its energy over the compounds into which it could split, in meV per formula unit": {"r²SCAN+rVV10": 6.1, "PBEsol": 9.1, "LDA": 14.8, "HSE06": 5.9, "methods_agree_on_the_sign": "yes"}, "each_phase_in_r²SCAN+rVV10": {"perovskite": {"space_group": "Amm2", "a_b_c_A": [4.067, 4.067, 3.989], "volume_per_formula_unit_A3": 65.97, "mean_bond_A_and_coordination": {"Ba": [2.853, 11.9], "Ti": [1.941, 4.9], "Sn": [2.05, 6.0]}, "framework's_bonds": {"ideal": 48, "lost": 0, "new": 0}, "largest_shift_from_an_ideal_site_A": 0.2, "HSE06_gap_eV": 3.83}, "perovskite BaTiO₃": {"space_group": "R3m", "a_b_c_A": [4.005, 4.005, 4.007], "volume_per_formula_unit_A3": 64.27, "mean_bond_A_and_coordination": {"Ba": [2.829, 11.9], "Ti": [1.952, 5.1]}, "framework's_bonds": {"ideal": 24, "lost": 0, "new": 0}, "largest_shift_from_an_ideal_site_A": 0.19, "HSE06_gap_eV": 3.87}, "perovskite BaSnO₃": {"space_group": "Pm-3m", "a_b_c_A": [4.121, 4.121, 4.121], "volume_per_formula_unit_A3": 69.98, "mean_bond_A_and_coordination": {"Ba": [2.914, 12.0], "Sn": [2.06, 6.0]}, "framework's_bonds": {"ideal": 24, "lost": 0, "new": 0}, "largest_shift_from_an_ideal_site_A": 0.0, "HSE06_gap_eV": 2.63}}, "run_times": ["a search with the learned potential PET-MAD, 3 runs (20 to 40 atoms): 73 to 231 s each on 16 vCPUs (AMD EPYC).", "PBEsol relaxation in VASP, 4 runs (40 atoms): 202 to 514 s each on 32 vCPUs (AMD EPYC, Intel Xeon).", "PBEsol forces on displaced atoms in VASP, 3 runs (40 atoms): 1,302 to 2,273 s each on 32 vCPUs (AMD EPYC, Intel Xeon).", "r²SCAN+rVV10 relaxation in VASP (40 atoms): 2,072 s on 32 vCPUs (Intel Xeon).", "PBEsol permittivity and Born charges by perturbation theory in VASP, 2 runs (40 atoms): 2,526 to 3,964 s each on 32 vCPUs (AMD EPYC, Intel Xeon).", "r²SCAN+rVV10 forces on displaced atoms in VASP, 3 runs (40 atoms): 1,155 to 1,419 s each on 32 vCPUs (AMD EPYC, Intel Xeon).", "r²SCAN+rVV10 relaxation under constant forces in VASP (40 atoms): 1,217 s on 32 vCPUs (Intel Xeon).", "r²SCAN+rVV10 levels on a fine mesh in VASP (40 atoms): 432 s on 32 vCPUs (Intel Xeon).", "PBEsol relaxation under constant forces in VASP (40 atoms): 459 s on 32 vCPUs (AMD EPYC).", "PBEsol levels on a fine mesh in VASP, 2 runs (40 atoms): 233 to 414 s each on 32 vCPUs (AMD EPYC, Intel Xeon).", "LDA relaxation in VASP (40 atoms): 506 s on 32 vCPUs (AMD EPYC).", "LDA forces on displaced atoms in VASP (40 atoms): 1,029 s on 32 vCPUs (Intel Xeon).", "LDA permittivity and Born charges by perturbation theory in VASP (40 atoms): 2,679 s on 32 vCPUs (AMD EPYC).", "LDA relaxation under constant forces in VASP (40 atoms): 341 s on 32 vCPUs (Intel Xeon).", "LDA levels on a fine mesh in VASP (40 atoms): 277 s on 32 vCPUs (Intel Xeon).", "HSE06 single point in VASP, 3 runs (20 to 40 atoms): 410 to 2,640 s each on 32 vCPUs (AMD EPYC).", "dielectric-dependent hybrid single point in VASP (40 atoms): 2,161 s on 32 vCPUs (Intel Xeon).", "PBEsol relaxation in VASP, 7 runs (20 atoms): 140 to 409 s each on 16 vCPUs (AMD EPYC, Intel Xeon).", "PBEsol forces on displaced atoms in VASP, 4 runs (20 atoms): 578 to 845 s each on 16 vCPUs (AMD EPYC).", "r²SCAN+rVV10 relaxation in VASP, 2 runs (20 atoms): 628 to 1,662 s each on 16 vCPUs (AMD EPYC).", "PBEsol permittivity and Born charges by perturbation theory in VASP, 2 runs (20 atoms): 1,086 to 1,120 s each on 16 vCPUs (AMD EPYC, Intel Xeon).", "r²SCAN+rVV10 forces on displaced atoms in VASP, 4 runs (20 atoms): 716 to 1,218 s each on 16 vCPUs (AMD EPYC).", "LDA relaxation in VASP, 2 runs (20 atoms): 174 to 349 s each on 16 vCPUs (AMD EPYC, Intel Xeon).", "LDA forces on displaced atoms in VASP, 2 runs (20 atoms): 438 to 547 s each on 16 vCPUs (AMD EPYC).", "PBEsol levels on a fine mesh in VASP, 2 runs (20 atoms): 127 to 291 s each on 16 vCPUs (AMD EPYC, Intel Xeon)."]}